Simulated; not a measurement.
{"title": "As (adatom) + P (top layer) → As (top layer) + P (adatom), on GaP(110)", "sort": "incorporation of an adatom", "process": "epitaxy on GaP from the vapour, or its doping, pretreatment or contamination", "equation": "As (adatom) + P (top layer) → As (top layer) + P (adatom)", "surface": "GaP(110): unreconstructed, and the face of cleavage rather than the usual one of growth. It is clean.", "series": [{"series": "incorporation of an adatom, as the crystal changes (dopant: As; its sublattice: anion sites; face: (110); cover: none)", "what_changes": "the crystal", "here": "GaP"}, {"series": "incorporation of an adatom, as the dopant changes (its sublattice: anion sites; crystal: GaP; face: (110); cover: none)", "what_changes": "the dopant", "here": "As"}], "method": {"slab": "The slab has 5 atomic layers, and was built at the bulk's r²SCAN+rVV10 lattice constants. Its lowest layer is held, as is the underside's ending of H. The top's reconstruction and cover were chosen, and weren't tested against others. For this record DFT relaxed all but the 24 held atoms of the slab's 73 (Ga₃₀AsP₃₀H₁₂), in a periodic cell of 11.53 by 10.87 Å at 90° (1.25 nm²) that is 22.5 Å high. Any DFT that went into making the slab beforehand, as for its lattice constants, was done in our DFT code, another plane-wave PAW code.", "dft": "Plane-wave PAW DFT in VASP 6.6.1, with a cutoff of 500 eV, a 2×2 mesh of k-points shifted from Γ by 0.5 and 0.5 of a step, Gaussian smearing of 0.02 eV and a dipole correction. The PAW datasets are VASP's As_d, Ga_d, H_GW and P_h, whose projectors are applied in real space on slabs. Structures were converged on r²SCAN+rVV10's own forces, to 0.03 eV/Å unless a doubt says otherwise, by our optimiser, in which a learned potential only chooses the next point. Each energy is then a single point from a fresh start, with its total moment held at a whole number. Where a closed shell on a slab had orbitals that polarise easily, or a narrow gap, a start with opposed moments was tried too, and a triplet if that won, if the gap was narrow or, in r²SCAN+rVV10, if one atom had filled and empty levels close together. A molecule with a small gap was tried at other total moments. Other methods began from r²SCAN+rVV10's moments, and on a slab kept an open shell's total. The lowest state is given, and that search can miss a lower one. The values in HSE06-D3(BJ), rev-vdW-DF2 and RPBE are such single points on r²SCAN+rVV10's structures, and not those methods' own minima or saddles. RPBE has no dispersion term, so can put a state that dispersion binds, as it does a large adsorbed molecule, far too high. Short launches in RPBE start each run, seed its spins, and print the charges of r²SCAN+rVV10's orbitals, which they then hold still. Their energies and forces, of which VASP can warn, aren't used.", "search": "Where a state's sites or forms were searched, that was done with the potential PET-MAD (PET-MAD-S 1.6, learned from r²SCAN without spin), with D3(BJ) added. DFT relaxed the lowest few, and its lowest is given, passing over any that were seen to have split or swapped atoms. A lower form may exist."}, "known_errors": ["This sort of energy hasn't been checked against measurements. These checks, and any counts of repeated searches, are from calculations in our DFT code, another code. On our DFT code's structures for 81 cases, VASP's barriers and energies differed from that code's by a mean 0.016 eV in r²SCAN+rVV10 (1.4% of their mean size), by 0.009 eV or less in HSE06-D3(BJ) and RPBE (under 1%), and by 0.031 eV in rev-vdW-DF2 (3%). In the 38 quickest of 64 cases that were repeated whole, r²SCAN+rVV10's values differed by a median 0.013 eV (1%). But three of those searches ended with another path or site, and had values up to fourfold, or 1.5 eV, apart.", "In our DFT code, a finer k-mesh moved barriers and reaction energies by under 0.01 eV on average (under 1%), and by 0.17 eV at most.", "Energies are electronic ones, extrapolated to no smearing, with no zero-point, thermal or entropy terms and no spin–orbit coupling. They hold for this slab and coverage, and the slab's size wasn't varied for this case."], "values": [{"quantity": "incorporation energy", "definition": "The change in energy as an adatom of As and one P atom of the top layer swap roles, which is negative where that is favoured. Each adatom is in the lowest place that was found near the site, other than those in which it enters the lattice, which can be lower. No path between the two was calculated.", "eV": {"r²SCAN+rVV10": 0.14, "HSE06-D3(BJ)": 0.17, "rev-vdW-DF2": 0.2, "RPBE": 0.19}, "agreement": "The slab's 3 methods with dispersion agree on the sign, and span 0.06 eV, or 43% of r²SCAN+rVV10's value. RPBE, without dispersion, has the same sign as r²SCAN+rVV10."}], "notes": ["HSE06-D3(BJ)'s exact exchange is on VASP's coarser grid (PRECFOCK = Fast). "], "states": {"about": "All of these are r²SCAN+rVV10's, unless a key names another method. An atom's number is its place in the cell, and a bonded neighbour is any atom within about 1.3 times the sum of the covalent radii, which at a saddle can be a mere contact. An atom's moment is that within its Voronoi cell. A slab's gap and edges are those of the whole thin slab at its k-points, surface states and underside included, so they aren't the material's own. Those points omit Γ, so they can overstate even the slab's gap, and serve only to compare states. The dipole is the whole cell's, and is positive where its positive end is on top. Bader's charges are from VASP's smooth valence density, in basins that critic2 found, and in tests lay up to 0.23 e from those of our DFT code (about 6% of Si's, and 10% of H's). ", "each": [{"state": "As as an adatom", "formula": "Ga₃₀AsP₃₀H₁₂", "forms_relaxed_by_dft": 5, "bonded_neighbours_Å": {"As73": "P8 2.39, Ga4 2.79, Ga5 2.79", "P2": "Ga14 2.33, Ga5 2.33, Ga4 2.33"}, "bader_charges_e": {"As73": -0.14, "P2": -0.75}, "moments_muB": {"cell": 1.0, "As73": 0.68}, "gap_eV": {"r²SCAN+rVV10": 0.98, "HSE06-D3(BJ)": 1.44}, "band_edges_from_the_vacuum_eV": {"r²SCAN+rVV10": {"highest_filled": -5.61, "lowest_empty": -4.63}, "HSE06-D3(BJ)": {"highest_filled": -5.83, "lowest_empty": -4.38}}, "dipole_e_Å": -0.22, "positions_Å": "P2 3.84 1.14 15.17; Ga4 2.04 2.58 14.80; Ga5 5.65 2.57 14.80; P8 3.85 6.44 14.98; Ga14 3.84 -0.02 13.15; As73 3.85 4.30 16.04"}, {"state": "As in the top layer, and the P atom that it displaced as an adatom nearby", "formula": "Ga₃₀AsP₃₀H₁₂", "forms_relaxed_by_dft": 8, "bonded_neighbours_Å": {"P73": "P3 2.19, Ga6 2.31, Ga5 2.54", "As2": "Ga4 2.40, Ga5 2.40, Ga14 2.49"}, "bader_charges_e": {"P73": -0.31, "As2": -0.55}, "moments_muB": {"cell": 1.0, "P73": 0.51, "P3": 0.27}, "gap_eV": {"r²SCAN+rVV10": 0.91, "HSE06-D3(BJ)": 1.43}, "band_edges_from_the_vacuum_eV": {"r²SCAN+rVV10": {"highest_filled": -5.66, "lowest_empty": -4.75}, "HSE06-D3(BJ)": {"highest_filled": -5.9, "lowest_empty": -4.47}}, "dipole_e_Å": -0.25, "positions_Å": "As2 3.76 1.13 15.38; P3 7.44 0.87 15.13; Ga4 1.80 2.31 14.66; Ga5 5.70 2.42 14.77; Ga6 9.63 2.53 14.78; Ga14 3.85 -0.02 13.17; P73 7.79 2.76 16.16"}]}, "run_times": ["relaxations with the learned potential PET-MAD and D3(BJ), 2 runs (73 atoms): 78 to 86 s each on 8 vCPUs (AMD EPYC).", "r²SCAN+rVV10 relaxation in VASP, with the learned potential PET-MAD choosing the steps, 13 runs (73 atoms): 1,175 to 5,189 s each on 32 vCPUs (AMD EPYC, Intel Xeon).", "r²SCAN+rVV10 single point in VASP, after a rough start in RPBE, 13 runs (73 atoms): 720 to 2,155 s each on 32 vCPUs (AMD EPYC, Intel Xeon).", "rev-vdW-DF2 single point in VASP, after a rough start in RPBE, 2 runs (73 atoms): 456 to 459 s each on 32 vCPUs (AMD EPYC).", "RPBE single point in VASP, after a rough start in RPBE, 2 runs (73 atoms): 342 to 492 s each on 32 vCPUs (AMD EPYC).", "HSE06-D3(BJ) single point in VASP, after a rough start in RPBE, 2 runs (73 atoms): 3,551 to 3,607 s each on 32 vCPUs (AMD EPYC, Intel Xeon)."]}